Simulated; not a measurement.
{"formula": "Ti8Pt7Al15", "space_group": "Imm2", "property": "Bader charges", "method": {"name": "r²SCAN, with Bader's analysis of the density", "program": "our DFT code", "known_error": "In our tests on over 100 crystals, our DFT code's and VASP's mean charges of an element differed by 0.01 e in the median, and by about 0.3 e at most, in perchlorates, where our DFT code's match a calculation with all the electrons."}, "notes": ["Sites are numbered by element in the order of the structure's list, and are given only where an element's atoms differ by 0.05 e or more.", "A Bader charge is not an oxidation state: in a salt it's usually smaller, and in an alloy it also counts how the atoms share the space.", "Our own script averages the atoms' charges, and gives any maximum of the density on a bond between two like atoms of a non-metal or metalloid to those atoms.", "Electrons between the atoms, as in an electride, count as an atom's unless the density has a maximum there.", "The values leave out spin–orbit coupling.", "The remaining notes are on the crystal's structure and ground state.", "r²SCAN can give a metal moments that are too large, or that the real one lacks, and can choose the wrong order."], "caution": "The crystal's structure or ground state is in some doubt; see the notes after the results.", "values": {"mean_charges_e": {"Ti": 1.13, "Pt": -4.33, "Al": 1.42}, "charges_of_unlike_sites_e": {"Ti1": 1.13, "Ti2": 1.0, "Ti3": 1.31, "Ti4": 1.07, "Pt1": -3.87, "Pt2": -4.2, "Pt3": -4.61, "Pt4": -4.41, "Al1": -1.13, "Al2": 1.8, "Al3": 1.49, "Al4": 1.48, "Al5": 1.67, "Al6": 1.82, "Al7": 1.46, "Al8": 1.49}, "mean_basin_volumes_Å3": {"Ti": 11.6, "Pt": 34.0, "Al": 8.7}}, "structure": {"cell": {"a": 8.658, "b": 8.695, "c": 12.266}, "sites": [["Ti", "2a", 0, 0, 0], ["Ti", "2a", 0, 0, 0.4251], ["Ti", "4c", 0.2419, 0, 0.5904], ["Ti", "8e", 0.2094, 0.215, 0.2096], ["Pt", "2a", 0, 0, 0.7139], ["Pt", "2b", 0, 0.5, 0.2137], ["Pt", "2b", 0, 0.5, 0.712], ["Pt", "8e", 0.2497, 0.2474, 0.9606], ["Al", "2a", 0, 0, 0.2133], ["Al", "4c", 0.2466, 0, 0.8346], ["Al", "4c", 0.3031, 0, 0.0595], ["Al", "4c", 0.3045, 0, 0.365], ["Al", "4d", 0, 0.2455, 0.5882], ["Al", "4d", 0, 0.2437, 0.8323], ["Al", "4d", 0, 0.3139, 0.0539], ["Al", "4d", 0, 0.3044, 0.3638]], "relaxed_in": "r²SCAN", "starting_structure": "a guess, made by putting other elements into another crystal's structure, and relaxing or resizing it with learned potentials"}, "ground_state": {"method": "r²SCAN", "program": "our DFT code", "energy_above_hull_meV_per_atom": 0, "magnetic_order": "ferrimagnetic", "kind_of_order_is_decided_in_this_method": false}, "notes_on_the_results": {"notes": ["The remaining notes are on the crystal's structure and ground state.", "The magnetic order is undecided, since the lowest states are too close to rank with confidence.", "In its magnetic order, a distortion shifts atoms by up to 0.02 Å, which is averaged out in the structure that is given."]}, "run_times": {"this_property": ["Our DFT code, r²SCAN single point with Bader charges (30 atoms, 192 k-points, spin-polarised): 3.8 min on 16 vCPUs (Intel Xeon)."]}}